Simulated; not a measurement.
{"series": "Paramagnetic pairs with P on a site of Si in β-Si₃N₄, at the charge -1", "what_changes": "its partner (a small v is a vacancy)", "about": "These values are gathered from the members' own records, and the series may have further members that aren't given here. A pair of members is compared in the methods that have both. The methods disagree on it if two put it in opposite orders, each by more than any stated margin, and it's otherwise too close to tell if one is within that margin. Signs are counted likewise. A percentage is null where the mean size is within the margin. Agreement between methods doesn't show that they're right.", "quantities": [{"quantity": "the principal hyperfine coupling of ¹⁴N, for the shell and along the axis where it's largest in HSE06, in MHz", "methods_and_checks": ["These are calculated by DFT in VASP, in HSE06, a dielectric-dependent PBE0, r²SCAN and PBEsol, all at HSE06's static structure, with no spin–orbit coupling. Even in the hybrids, a small isotropic part can be off by tens of per cent or more for that reason, as each record's tests on radicals show. Each cell has one k-point. For the same spin density a coupling goes as 1/S. Against measured couplings, HSE06's median error in size was 7% for nuclei other than transition-metal guests' own, which passed our check, and 39% for those, which missed it: d³ and d⁵ ions were too small, and the d⁷ and d⁸ ions of Co, Ni and Cu too large."], "members": [{"member": "B_Si, S = 1/2", "note": "never the lowest charge", "HSE06": 70.0, "DD-PBE0": 70.1, "r²SCAN": 72.8, "PBEsol": 65.1}, {"member": "C_N, S = 1/2", "note": "on site 2 of N's 2 kinds (3 Si at a mean 1.74 Å in the crystal); never the lowest charge", "HSE06": 110.0, "DD-PBE0": 110.0, "r²SCAN": 112.0, "PBEsol": 97.6}, {"member": "H_i, S = 1/2", "note": "never the lowest charge", "HSE06": 38.3, "DD-PBE0": 38.3, "r²SCAN": 41.3, "PBEsol": 34.0}, {"member": "O_N, S = 1/2", "note": "on site 1 of N's 2 kinds (3 Si at a mean 1.73 Å in the crystal); never the lowest charge", "HSE06": 44.5, "DD-PBE0": 44.5, "r²SCAN": 47.6, "PBEsol": 39.4}, {"member": "P_Si, S = 1/2", "note": "never the lowest charge", "HSE06": 44.6, "DD-PBE0": 44.6, "r²SCAN": 47.6, "PBEsol": 39.5}, {"member": "v_N, S = 1/2", "note": "on site 2 of N's 2 kinds (3 Si at a mean 1.74 Å in the crystal); never the lowest charge", "HSE06": 34.8, "DD-PBE0": 34.8, "r²SCAN": 36.5, "PBEsol": 34.0}], "agreement": {"margin": 1.0, "all methods": {"on_each_member's_sign": {"agree": 6, "disagree": 0}, "on_each_pair's_order": {"agree": 13, "disagree": 0, "too_close_to_tell": 2}}, "DD-PBE0 against HSE06": {"on_each_member's_sign": {"agree": 6, "disagree": 0}, "on_each_pair's_order": {"agree": 14, "disagree": 0, "too_close_to_tell": 1}, "mean_difference": 0.0167, "mean_absolute_difference_as_percent_of_the_mean_size": 0.0, "mean_absolute_difference_in_changes_between_members_as_percent_of_their_mean_size": 0.1}, "r²SCAN against HSE06": {"on_each_member's_sign": {"agree": 6, "disagree": 0}, "on_each_pair's_order": {"agree": 14, "disagree": 0, "too_close_to_tell": 1}, "mean_difference": 2.6, "mean_absolute_difference_as_percent_of_the_mean_size": 4.6, "mean_absolute_difference_in_changes_between_members_as_percent_of_their_mean_size": 2.2}, "PBEsol against HSE06": {"on_each_member's_sign": {"agree": 6, "disagree": 0}, "on_each_pair's_order": {"agree": 13, "disagree": 0, "too_close_to_tell": 2}, "mean_difference": -5.43, "mean_absolute_difference_as_percent_of_the_mean_size": 9.5, "mean_absolute_difference_in_changes_between_members_as_percent_of_their_mean_size": 12.9}}}, {"quantity": "the principal hyperfine coupling of ²⁹Si, for the shell and along the axis where it's largest in HSE06, in MHz", "methods_and_checks": ["These are calculated by DFT in VASP, in HSE06, a dielectric-dependent PBE0, r²SCAN and PBEsol, all at HSE06's static structure, with no spin–orbit coupling. Even in the hybrids, a small isotropic part can be off by tens of per cent or more for that reason, as each record's tests on radicals show. Each cell has one k-point. For the same spin density a coupling goes as 1/S. Against measured couplings, HSE06's median error in size was 7% for nuclei other than transition-metal guests' own, which passed our check, and 39% for those, which missed it: d³ and d⁵ ions were too small, and the d⁷ and d⁸ ions of Co, Ni and Cu too large."], "members": [{"member": "B_Si, S = 1/2", "note": "never the lowest charge", "HSE06": -98.5, "DD-PBE0": -98.1, "r²SCAN": -103.0, "PBEsol": -109.0}, {"member": "C_N, S = 1/2", "note": "on site 2 of N's 2 kinds (3 Si at a mean 1.74 Å in the crystal); never the lowest charge", "HSE06": -103.0, "DD-PBE0": -103.0, "r²SCAN": -107.0, "PBEsol": -107.0}, {"member": "H_i, S = 1/2", "note": "never the lowest charge", "HSE06": -36.6, "DD-PBE0": -36.6, "r²SCAN": -37.9, "PBEsol": -41.2}, {"member": "O_N, S = 1/2", "note": "on site 1 of N's 2 kinds (3 Si at a mean 1.73 Å in the crystal); never the lowest charge", "HSE06": -38.6, "DD-PBE0": -38.5, "r²SCAN": -40.0, "PBEsol": -43.5}, {"member": "P_Si, S = 1/2", "note": "never the lowest charge", "HSE06": -37.1, "DD-PBE0": -37.1, "r²SCAN": -38.5, "PBEsol": -41.6}, {"member": "v_N, S = 1/2", "note": "on site 2 of N's 2 kinds (3 Si at a mean 1.74 Å in the crystal); never the lowest charge", "HSE06": -466.0, "DD-PBE0": -466.0, "r²SCAN": -465.0, "PBEsol": -441.0}], "agreement": {"margin": 1.0, "all methods": {"on_each_member's_sign": {"agree": 6, "disagree": 0}, "on_each_pair's_order": {"agree": 13, "disagree": 1, "too_close_to_tell": 1}}, "DD-PBE0 against HSE06": {"on_each_member's_sign": {"agree": 6, "disagree": 0}, "on_each_pair's_order": {"agree": 14, "disagree": 0, "too_close_to_tell": 1}, "mean_difference": 0.0833, "mean_absolute_difference_as_percent_of_the_mean_size": 0.1, "mean_absolute_difference_in_changes_between_members_as_percent_of_their_mean_size": 0.1}, "r²SCAN against HSE06": {"on_each_member's_sign": {"agree": 6, "disagree": 0}, "on_each_pair's_order": {"agree": 14, "disagree": 0, "too_close_to_tell": 1}, "mean_difference": -1.93, "mean_absolute_difference_as_percent_of_the_mean_size": 1.7, "mean_absolute_difference_in_changes_between_members_as_percent_of_their_mean_size": 1.5}, "PBEsol against HSE06": {"on_each_member's_sign": {"agree": 6, "disagree": 0}, "on_each_pair's_order": {"agree": 13, "disagree": 1, "too_close_to_tell": 1}, "mean_difference": -0.583, "mean_absolute_difference_as_percent_of_the_mean_size": 6.9, "mean_absolute_difference_in_changes_between_members_as_percent_of_their_mean_size": 7.5}}}]}